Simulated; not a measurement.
{"subject": "Segregation of Nb to the Σ3 (110) twist boundary of Mo (bcc)", "series": ["Guests at the Σ3 (110) twist boundary of Mo (bcc), in which the guest changes", "Nb at the grain boundaries of Mo (bcc), in which the boundary changes", "Nb at the Σ3 (110) twist boundary of bcc metals, in which the host changes"], "method": "Plane-wave PAW r²SCAN, at a cutoff of 450 eV, with no spin–orbit coupling, zero-point energy or entropy. The periodic cell has 156 sites and one guest for every 0.84 nm² of the boundary, 9.5 Å from its images. Its size is fixed, and its second boundary, whose atoms are held, is 15.6 Å away. The learned potential PET-MAD proposed forms at the boundary from 27 starts. r²SCAN relaxed 12 of those forms, mostly the likeliest to be lowest. The perfect crystal, in a cell of 128 sites, was searched likewise. The starts had the guest both on sites and in holes, and an atom that it replaces goes to the perfect crystal. The boundary has more symmetry than the whole cell, so some of the forms that were relaxed may be near copies. Only the lowest of any that match is listed. A guest beside a vacancy wasn't tried, and a large one may lie lower there. Relaxations ran to 0.015 eV/Å, looser than the program's default, on 4 k-points with a Gaussian smearing of 0.25 eV. Each energy is a single point on 23 k-points, at a smearing of 0.15 eV, with a search for lower electronic states, extrapolated to no smearing. In those the program solves a few k-points and interpolates to the rest, which isn't its default, and the search's trials take a coarser mesh. The other cells' meshes are about as dense. The other methods are such single points on r²SCAN's lowest structures, scaled to their own volume of Mo: PBEsol (300 eV, lengths × 0.9932) and RPBE (300 eV, lengths × 1.008). Neighbours are an element's atoms up to 1.25 times as far as its nearest. A segregation energy is a form's energy less that of the guest's lowest form in the perfect crystal, so a negative one means that the boundary binds it. Whether the guest would dissolve or precipitate isn't tested.", "known_errors": "In our tests on 14 cases in metals, twice the area moved the lowest segregation energy by 0.04 eV on average (6% of the mean size, and at most 0.20 eV), and the change in the work of separation by 0.05 eV on average (5% of the mean size, and at most 0.39 eV). Harder searches on other potentials found a form over 0.05 eV lower, in the bulk or at the boundary, in none of 40 random cases, and on the faces in 1 of 40.", "lab_check": "This sort missed its lab check, of segregation energies in metals. Differences between guests' enthalpies in one metal were off by 0.43 eV, or 139% of their measured size. The median of three of our higher-energy boundaries stood for a polycrystal. Ours is the lowest site's energy at 0 K, while a measurement is made hot, and averages over many sites.", "clean_boundary": {"method": "r²SCAN", "crystal": "bcc", "sigma": 3, "disorientation_deg": 60.0, "energy_J_m2": 0.673, "excess_volume_A": 0.07, "work_of_separation_J_m2": 5.39, "roomiest_hole_radius_A": 1.93, "roomiest_hole_radius_in_the_bulk_A": 1.76, "repeat_in_coincidence_cells": 1, "found_by": "A search of 2,604 trials on interatomic potentials, ranked by the learned PET-MAD, varied the grains' slide, the boundary's number of atoms and its repeat, at the crystal's composition. r²SCAN relaxed the lowest candidates, and this is the lowest of those that ended soundly, or the simplest that ties with it."}, "in_the_perfect_crystal": [{"form": "in place of Mo", "r²SCAN": {"site_without_the_guest": {"neighbours": "14 Mo at a mean 2.91 Å", "Voronoi_volume_A3": 15.6}, "guest_to_neighbours_A": {"Mo": [2.75, 2.75, 2.75, 2.75, 2.75, 2.75, 2.75, 2.75, 3.16, 3.16, 3.16, 3.16, 3.16, 3.16]}, "guest_Voronoi_volume_A3": 15.9, "largest_move_of_the_host_A": 0.02, "guest_Bader_charge_e": 0.69}}], "at_the_boundary": [{"form": "in place of Mo, 3.4 Å from the plane (the tightest site)", "r²SCAN": {"site_without_the_guest": {"neighbours": "14 Mo at a mean 2.91 Å", "Voronoi_volume_A3": 15.6}, "guest_to_neighbours_A": {"Mo": [2.73, 2.74, 2.74, 2.75, 2.75, 2.75, 2.75, 2.79, 3.15, 3.16, 3.16, 3.16, 3.17, 3.17]}, "guest_Voronoi_volume_A3": 15.9, "largest_move_of_the_host_A": 0.03, "guest_Bader_charge_e": 0.68, "segregation_energy_eV": 0.05}}, {"form": "in place of Mo, 1.1 Å from the plane (the roomiest site)", "r²SCAN": {"site_without_the_guest": {"neighbours": "14 Mo at a mean 2.93 Å", "Voronoi_volume_A3": 16.1}, "guest_to_neighbours_A": {"Mo": [2.75, 2.76, 2.76, 2.77, 2.78, 2.78, 2.79, 2.82, 3.14, 3.16, 3.17, 3.18, 3.2, 3.22]}, "guest_Voronoi_volume_A3": 16.5, "largest_move_of_the_host_A": 0.03, "guest_Bader_charge_e": 0.69, "segregation_energy_eV": 0.06}}], "lowest_form": {"segregation_energy_eV": {"r²SCAN": 0.05, "PBEsol": 0.05, "RPBE": 0.05}, "agreement": "In r²SCAN, PBEsol and RPBE the value is within 0.05 eV of zero."}, "cohesion": {"method": "The cell is parted at the weakest cut that was found for the clean boundary (others may be as weak) by 13 Å of vacuum, with a dipole correction, and relaxed. The change in the work of separation is the guest's energy on the faces less that in its lowest form at the boundary (Rice and Wang's measure), so a positive one strengthens it and a negative one embrittles it. This is ideal brittle parting, with no plasticity, and it matters only as far as the guest gathers there. r²SCAN relaxed 2 of the potential's forms on the faces.", "lab_check": "This sort passed its lab check, of the sign of a guest's effect on cohesion in metals. Most of those measurements are loose, and the size of the change is unchecked.", "with_the_guest_in_its_lowest_form_on_or_just_under_either_face": {"form": "in place of Mo, 0.2 Å beyond the outermost plane of a face", "r²SCAN": {"site_without_the_guest": {"neighbours": "10 Mo at a mean 2.86 Å"}, "guest_to_neighbours_A": {"Mo": [2.76, 2.76, 2.76, 2.76, 2.77, 2.77, 3.16, 3.16, 3.16, 3.16]}, "largest_move_of_the_host_A": 0.03, "guest_Bader_charge_e": 0.52, "change_in_work_function_eV": -0.02, "segregation_energy_eV": -0.18}, "change_in_work_of_separation_eV_per_guest": {"r²SCAN": -0.24, "PBEsol": -0.23, "RPBE": -0.19}, "at_this_coverage": {"r²SCAN": {"J_m2": -0.05, "percent_of_the_clean_work": -0.8}}, "agreement": "The methods agree on the sign. In r²SCAN, PBEsol and RPBE it lowers the work of separation of the boundary. They span 0.05 eV, or 21% of the largest."}, "with_the_guest_left_where_that_cut_finds_it": "That cut misses the guest, which stays 2.1 Å under a face."}, "structure": {"about": "The lowest form at the boundary, relaxed in r²SCAN, in Å, from the guest outwards. The boundary is normal to z.", "cell": [[7.718, 5.457, 0.0], [-7.718, 5.457, 0.0], [-1.294, -1.03, 29.101]], "atoms": "Nb 0.00 0.00 0.00; Mo -1.31 0.90 2.22; Mo 2.59 0.91 -0.01; Mo 0.00 2.74 0.00; Mo -1.29 0.91 -2.25; Mo 0.00 -2.75 0.00; Mo 1.29 -0.92 -2.24; Mo -2.59 -0.92 -0.02; Mo 1.30 -0.93 2.28; Mo -1.30 -1.84 2.20; Mo -2.58 1.82 -0.01; Mo 1.29 1.82 -2.23; Mo 2.57 -1.83 0.00; Mo -1.29 -1.83 -2.24; Mo 1.29 1.80 2.27; Mo -1.30 3.62 2.20; Mo -3.85 0.02 2.20; Mo 3.87 0.02 2.20; Mo 2.57 3.63 0.00; Mo -1.29 3.63 -2.23; Mo 3.86 0.00 -2.24; Mo 1.29 -3.65 -2.23; Mo -3.86 0.00 -2.23; Mo 0.00 -0.01 -4.47; Mo 1.29 -3.66 2.26; Mo 0.01 0.82 4.57; Mo 0.00 -1.91 4.57; Mo -3.85 -2.71 2.20; Mo 3.87 -2.71 2.19; Mo 5.14 -0.91 -0.02; Mo 1.29 4.54 -2.23; Mo -3.86 2.72 -2.23; Mo 3.86 2.73 -2.24; Mo -5.15 0.90 0.00; Mo 0.00 2.72 -4.46; Mo 2.57 0.91 -4.47; Mo 2.56 -0.07 4.56; Mo -1.30 -4.57 2.20; Mo -2.57 -0.92 -4.47; Mo 0.00 -2.74 -4.46; Mo -2.58 -0.97 4.50; Mo 5.14 1.81 -0.01; Mo 0.00 5.45 0.00; Mo -2.57 1.81 -4.46; Mo 2.57 -1.82 -4.46; Mo -2.58 1.76 4.49; Mo 0.00 3.55 4.57; Mo 2.56 2.66 4.56; Mo 2.56 -2.80 4.56; Mo 2.57 3.63 -4.47; Mo -2.58 -3.70 4.50; Mo 0.00 -4.64 4.57; Mo 6.43 0.90 -2.24; Mo 5.14 -0.92 -4.46; Mo -5.15 0.90 -4.46; Mo -1.28 0.90 -6.69; Mo 1.29 -0.92 -6.70; Mo -6.43 -0.93 2.26; Mo -1.29 -0.07 6.76; Mo -5.16 -0.07 4.56; Mo 5.14 -0.97 4.49; Mo 1.28 -0.99 6.77; Mo 0.00 5.45 -4.46; Mo 5.14 1.81 -4.47; Mo -1.28 -1.83 -6.69; Mo 1.29 1.81 -6.70; Mo 1.28 1.74 6.77; Mo -1.29 2.66 6.76; Mo -1.29 -2.80 6.76; Mo -1.28 3.63 -6.69; Mo 3.86 -0.01 -6.69; Mo -3.86 0.00 -6.69; Mo 1.29 -3.65 -6.70; Mo 3.86 0.83 6.76; Mo 1.28 -3.72 6.77; Mo -3.86 0.83 6.76; Mo 3.86 -1.90 6.76; Mo -3.86 -1.90 6.76; Mo 3.86 2.72 -6.69; Mo -3.86 2.72 -6.69; Mo 1.29 4.54 -6.70; Mo 0.00 0.00 -8.92; Mo -0.01 0.83 8.98; Mo -0.01 -1.90 8.98; Mo -2.57 -0.92 -8.91; Mo 6.42 -0.07 6.76; Mo 0.00 2.72 -8.92; Mo 2.57 0.90 -8.92; Mo 6.43 0.90 -6.69; Mo 0.00 -2.73 -8.92; Mo 2.57 -0.07 8.98; Mo -2.58 -0.98 8.97; Mo -6.44 -0.99 6.77; Mo -2.57 1.81 -8.91; Mo 2.57 -1.83 -8.92; Mo -2.58 1.75 8.97; Mo -0.01 3.56 8.98; Mo 2.57 2.66 8.98; Mo 2.57 -2.80 8.98; Mo 2.57 3.63 -8.92; Mo -2.58 -3.71 8.97; Mo -0.01 -4.62 8.98; Mo 5.15 -0.92 -8.91; Mo -5.15 0.90 -8.92; Mo -5.15 -0.07 8.98; Mo 5.14 -0.98 8.97; Mo 5.15 1.81 -8.91; Mo 0.00 5.45 -8.92; Mo -1.30 0.88 -11.11; Mo -1.30 -0.08 11.21; Mo 1.29 -0.90 -11.18; Mo 1.28 -0.98 11.21; Mo -1.30 -1.85 -11.11; Mo 1.29 1.82 -11.18; Mo 1.28 1.75 11.21; Mo -1.29 2.65 11.21; Mo -1.30 -2.81 11.21; Mo -1.30 3.61 -11.11; Mo -3.85 0.00 -11.12; Mo 3.87 0.00 -11.12; Mo 1.29 -3.63 -11.18; Mo 1.28 -3.71 11.21; Mo 3.85 0.84 11.21; Mo -3.86 0.84 11.21; Mo 3.85 -1.89 11.21; Mo -3.86 -1.89 11.21; Mo -3.85 2.73 -11.12; Mo 3.87 2.73 -11.12; Mo 1.29 4.55 -11.18; Mo 6.42 0.88 -11.11; Mo 6.42 -0.08 11.21; Mo -6.44 -0.98 11.21; Mo -0.01 0.84 13.42; Mo 0.01 0.95 -13.48; Mo -0.01 -1.89 13.42; Mo 0.01 -1.78 -13.48; Mo 2.57 -0.08 13.43; Mo -2.57 -0.87 -13.41; Mo -2.58 -0.98 13.43; Mo 2.57 0.07 -13.48; Mo -2.57 1.86 -13.41; Mo -2.58 1.75 13.43; Mo -0.01 3.57 13.42; Mo 2.57 2.65 13.43; Mo 2.57 -2.81 13.43; Mo 0.01 3.68 -13.48; Mo 2.57 -2.66 -13.48; Mo 2.57 2.79 -13.48; Mo -2.58 -3.71 13.43; Mo -0.01 -4.62 13.42; Mo 0.01 -4.51 -13.48; Mo -5.15 -0.08 13.43; Mo 5.15 -0.87 -13.41; Mo 5.14 -0.98 13.43; Mo -5.15 0.06 -13.48; Mo 5.15 1.86 -13.41"}, "run_times": ["relaxations with the learned potential PET-MAD, which propose the guest's sites, 3 runs (128 to 156 atoms): 73 to 198 s each on 16 vCPUs (AMD EPYC, Intel Xeon).", "r²SCAN relaxation, 18 runs (128 to 156 atoms): 177 to 1,062 s each on 8 vCPUs (AMD EPYC, AMD EPYC 9755, Intel Xeon).", "r²SCAN single point, with a search for lower electronic states, in the DFT code, 10 runs (128 to 156 atoms): 340 to 3,587 s each on 16 vCPUs (AMD EPYC, Intel Xeon).", "PBEsol stresses of the perfect crystal, for its lattice, in the DFT code (1 atoms): 5 s on 16 vCPUs (AMD EPYC).", "PBEsol single point, with a search for lower electronic states, in the DFT code, 3 runs (128 to 156 atoms): 23 to 29 s each on one H200.", "PBEsol single point, with a search for lower electronic states, in the DFT code, 2 runs (128 to 156 atoms): 144 to 436 s each on 16 vCPUs (AMD EPYC, Intel Xeon).", "RPBE stresses of the perfect crystal, for its lattice, in the DFT code (1 atoms): 4 s on 16 vCPUs (AMD EPYC).", "RPBE single point, with a search for lower electronic states, in the DFT code, 3 runs (128 to 156 atoms): 22 to 30 s each on one H200.", "RPBE single point, with a search for lower electronic states, in the DFT code, 2 runs (128 to 156 atoms): 100 to 513 s each on 16 vCPUs (AMD EPYC, Intel Xeon).", "r²SCAN relaxation (156 atoms): 14 s on one H200.", "r²SCAN relaxation, 3 runs (156 atoms): 462 to 794 s each on 16 vCPUs (Intel Xeon).", "r²SCAN single point, with a search for lower electronic states, in the DFT code (156 atoms): 82 s on one H200.", "r²SCAN single point, with a search for lower electronic states, in the DFT code, in which at least one calculation stopped for want of memory, 2 runs: 177 to 638 s each on 16 vCPUs (Intel Xeon).", "r²SCAN single point, with a search for lower electronic states, in the DFT code, 2 runs (156 atoms): 1,829 to 2,019 s each on 32 vCPUs (Intel Xeon).", "PBEsol single point, with a search for lower electronic states, in the DFT code, 2 runs (156 atoms): 31 s each on one H100.", "RPBE single point, with a search for lower electronic states, in the DFT code, 2 runs (156 atoms): 32 to 36 s each on one H100."]}